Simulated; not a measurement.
{"subject": "Diffusion of the Ni vacancy along the coincidence interface of NiAl(110) with Ru(0001)", "series": ["Vacancies, alone or with a guest, diffusing along the coincidence interface of NiAl(110) with Ru(0001), in which the moving element changes", "Diffusion of the Ni vacancy along interfaces of NiAl (CsCl type), in which the liner or cap changes"], "method": "Plane-wave PAW r²SCAN, at a cutoff of 480 eV, with no spin–orbit coupling, zero-point energy, tunnelling or entropy. The periodic cell has 172 sites and one defect, 8.1 Å from its images. Its size is fixed, as are the atoms at its second interface, 14.3 Å away through the NiAl and 8.7 Å on the other side. The perfect crystal's cell has 128 sites, and meshes that are about as dense. A learned potential proposed the defect's forms and the hops between them, some of several atoms at once, from 4.5 Å into the NiAl, where heights are negative, to 1.0 Å beyond the interface. An optimiser of ours then relaxed on r²SCAN's forces the forms that might be lowest, and the forms and saddles of the lowest routes, aiming at 0.03 eV/Å, on 4 k-points and with a Gaussian smearing of 0.25 eV. Those runs had no spin. Hops in which atoms pass from site to site in a ring round the cell, or that take an antisite about half its width from the rest of the defect, were left out. Each relaxed hop was traced from end to end, in steps that move no atom by more than about 1 Å, so a short one may have no points but its ends and its top. No frequencies were calculated. Each energy is a single point on 25 k-points, with a search for lower electronic states, extrapolated from a smearing of 0.15 eV. There the program solves a few k-points and interpolates to the rest, and the search's trials take a coarser mesh. The other methods are such single points on r²SCAN's deciding structures, on 25 k-points, scaled to their own volume of NiAl: PBEsol (360 eV, lengths × 0.9993) and RPBE (360 eV, lengths × 1.0186). Lengths, charges and moments are r²SCAN's. A route is a chain of hops that carries the defect on without end, at least partly along the named direction, and its migration barrier is its highest point over that defect's lowest form. Either element could hop into the vacancy, making antisites near it (up to three in the search's starts), so the defect is any such group that lacks one Ni atom, and it travels whole. Routes that need a second vacancy are left out. The clean interface has the crystal's composition, and a strongly bound defect may mean that a real one doesn't. Each migration barrier counts from the lowest state in its own cell, so where the interface binds the mover it can have a higher one than the crystal and still carry more.", "known_errors": "In random cases without a gap, a second search, twice as hard and on another potential, changed the easiest direction's value by 0.03 eV on average (2% of the mean value), and by over 0.1 eV in 4 of 32, and the other direction's by 0.02 eV on average (1% of the mean value), and by over 0.1 eV in 3 of 32. In tests, mostly of metals' grain boundaries, a new search in a cell of about twice the area changed the easiest direction's value by 0.15 eV on average (8% of the mean value), and by over 0.1 eV in 7 of 12, and the other direction's by 0.13 eV on average (6% of the mean value), and by over 0.1 eV in 3 of 11. One ordered boundary or interface at 0 K isn't a real one, which is more disordered and has many routes. ", "lab_check": "This sort missed its lab check, of activation energies along wires' interfaces. Differences between liners or caps were off by 0.39 eV, or 128% of their measured size. Real liners and caps are often amorphous, and ours are crystals.", "clean_interface": {"method": "r²SCAN", "surface_cells_of_wire_and_partner": [8, 15], "angle_between_their_shortest_lattice_vectors_deg": 30.0, "wire_strain_percent": 0, "partner_principal_strains_percent": [-0.2, -2.2], "wire_thickness_A": 14.3, "partner_thickness_A": 8.7, "wire_atoms_in_a_full_layer": 16, "wire_atoms_added_at_the_interface": 0, "wires_outer_layers": [{"atoms": 16, "spacing_from_the_partners_first_layer_A": 2.24}], "pairs_across_the_interface": {"Al-Ru": {"shortest_A": 2.43, "within_3.2_A": {"pairs_per_nm2": 25.9, "mean_A": 2.75}}, "Ni-Ru": {"shortest_A": 2.44, "within_3.24_A": {"pairs_per_nm2": 24.8, "mean_A": 2.77}}}, "work_of_separation_J_m2": 3.7, "work_of_parting_one_layer_within_the_wire_J_m2": 3.58, "found_by": "learned potentials' searches over translations and the number of the wire's formula units, with the lowest forms relaxed in r²SCAN. The orientation and termination were chosen, and the interface was kept sharp."}, "doubts": ["Some of these results are doubtful; see the notes after them."], "in_the_perfect_crystal": [{"defect": "the Ni vacancy", "searched": {"PET-MAD": {"starts": 131, "forms": 58, "paths": 58}, "r²SCAN": {"forms": 8, "paths": 1, "further_tops_looked_at": 1}}, "forms": [{"form": "A", "emptiest_Ni_site_before_it_was_emptied": {"neighbours_A": {"Al": [2.48, 2.48, 2.48, 2.48, 2.48, 2.48, 2.48, 2.48], "Ni": [2.86, 2.86, 2.86, 2.86, 2.86, 2.86]}, "next_atom_beyond_those_A": 4.05, "Voronoi_volume_A3": 11.7}, "nearest_atom_to_that_site_now_A": 2.42, "over_the_lowest_form_eV": {"r²SCAN": 0.0}}, {"form": "B", "antisites": ["Al on Ni, 5.0 Å from the empty site", "Ni on Al, 2.5 Å from the empty site"], "element_of_the_empty_site": "Ni", "emptiest_Ni_site_before_it_was_emptied": {"neighbours_A": {"Al": [2.48, 2.48, 2.48, 2.48, 2.48, 2.48, 2.48, 2.48], "Ni": [2.86, 2.86, 2.86, 2.86, 2.86, 2.86]}, "next_atom_beyond_those_A": 4.05, "Voronoi_volume_A3": 11.7}, "nearest_atom_to_that_site_now_A": 2.22, "over_the_lowest_form_eV": {"r²SCAN": 2.16}}, {"form": "C", "antisites": ["Al on Ni, 4.0 Å from the empty site", "Ni on Al, 2.5 Å from the empty site"], "element_of_the_empty_site": "Ni", "emptiest_Ni_site_before_it_was_emptied": {"neighbours_A": {"Al": [2.48, 2.48, 2.48, 2.48, 2.48, 2.48, 2.48, 2.48], "Ni": [2.86, 2.86, 2.86, 2.86, 2.86, 2.86]}, "next_atom_beyond_those_A": 4.05, "Voronoi_volume_A3": 11.7}, "nearest_atom_to_that_site_now_A": 2.24, "over_the_lowest_form_eV": {"r²SCAN": 2.18}}, {"form": "D", "antisites": ["Al on Ni, 5.0 Å from the empty site", "Ni on Al, 4.7 Å from the empty site"], "element_of_the_empty_site": "Ni", "emptiest_Ni_site_before_it_was_emptied": {"neighbours_A": {"Al": [2.48, 2.48, 2.48, 2.48, 2.48, 2.48, 2.48, 2.48], "Ni": [2.86, 2.86, 2.86, 2.86, 2.86, 2.86]}, "next_atom_beyond_those_A": 4.05, "Voronoi_volume_A3": 11.7}, "nearest_atom_to_that_site_now_A": 2.21, "over_the_lowest_form_eV": {"r²SCAN": 2.27}}, {"form": "E", "antisites": ["Al on Ni, 4.0 Å from the empty site", "Ni on Al, 4.7 Å from the empty site"], "element_of_the_empty_site": "Ni", "emptiest_Ni_site_before_it_was_emptied": {"neighbours_A": {"Al": [2.48, 2.48, 2.48, 2.48, 2.48, 2.48, 2.48, 2.48], "Ni": [2.86, 2.86, 2.86, 2.86, 2.86, 2.86]}, "next_atom_beyond_those_A": 4.05, "Voronoi_volume_A3": 11.7}, "nearest_atom_to_that_site_now_A": 2.35, "over_the_lowest_form_eV": {"r²SCAN": 2.28}}, {"form": "F", "antisites": ["Al on Ni, 2.9 Å from the empty site", "Ni on Al, 2.5 Å from the empty site"], "element_of_the_empty_site": "Ni", "emptiest_Ni_site_before_it_was_emptied": {"neighbours_A": {"Al": [2.48, 2.48, 2.48, 2.48, 2.48, 2.48, 2.48, 2.48], "Ni": [2.86, 2.86, 2.86, 2.86, 2.86, 2.86]}, "next_atom_beyond_those_A": 4.05, "Voronoi_volume_A3": 11.7}, "nearest_atom_to_that_site_now_A": 2.31, "over_the_lowest_form_eV": {"r²SCAN": 2.4}}, {"form": "G", "antisites": ["Al on Ni, 2.9 Å from the empty site", "Ni on Al, 4.7 Å from the empty site"], "element_of_the_empty_site": "Ni", "emptiest_Ni_site_before_it_was_emptied": {"neighbours_A": {"Al": [2.48, 2.48, 2.48, 2.48, 2.48, 2.48, 2.48, 2.48], "Ni": [2.86, 2.86, 2.86, 2.86, 2.86, 2.86]}, "next_atom_beyond_those_A": 4.05, "Voronoi_volume_A3": 11.7}, "nearest_atom_to_that_site_now_A": 2.43, "over_the_lowest_form_eV": {"r²SCAN": 2.49}}, {"form": "H", "antisites": ["Al on Ni, 5.0 Å from the empty site", "Ni on Al, 2.5 Å from the empty site"], "element_of_the_empty_site": "Ni", "emptiest_Ni_site_before_it_was_emptied": {"neighbours_A": {"Al": [2.48, 2.48, 2.48, 2.48, 2.48, 2.48, 2.48, 2.48], "Ni": [2.86, 2.86, 2.86, 2.86, 2.86, 2.86]}, "next_atom_beyond_those_A": 4.05, "Voronoi_volume_A3": 11.7}, "nearest_atom_to_that_site_now_A": 2.07, "over_the_lowest_form_eV": {"r²SCAN": 2.59}}], "main_hops": [{"hop": 1, "between_forms": ["A", "A"], "atoms_that_move_A": [["Ni", 2.95]], "Ni_at_the_top": {"neighbours_A": {"Al": [2.23, 2.25, 2.25, 2.27]}, "next_atom_beyond_those_A": 3.16, "Voronoi_volume_A3": 15.3}, "top_over_its_two_ends_eV": {"r²SCAN": [2.79, 2.79]}, "top_over_the_lowest_form_eV": {"r²SCAN": 2.79}}], "lowest_route_in_any_direction": {"hops_in_a_repeat": 1, "repeat_A": 2.86, "highest_hop": 1, "migration_barrier_eV": {"r²SCAN": 2.79, "PBEsol": 2.64, "RPBE": 2.38}}}], "at_the_interface": [{"defect": "the Ni vacancy", "searched": {"PET-MAD": {"starts": 796, "forms": 263, "paths": 841}, "r²SCAN": {"forms": 18, "paths": 15, "further_tops_looked_at": 11}}, "forms": [{"form": "A", "emptiest_Ni_site_before_it_was_emptied": {"height_A": -1.31, "neighbours_A": {"Al": [2.36, 2.37, 2.53, 2.53, 2.55, 2.55], "Ru": [2.45], "Ni": [2.66, 2.69, 2.74, 2.74]}, "next_atom_beyond_those_A": 3.61, "Voronoi_volume_A3": 12.2}, "nearest_atom_to_that_site_now_A": 2.24, "over_the_lowest_form_eV": {"r²SCAN": 0.0}}, {"form": "B", "emptiest_Ni_site_before_it_was_emptied": {"height_A": -1.18, "neighbours_A": {"Al": [2.39, 2.49, 2.54, 2.54, 2.56, 2.56], "Ru": [2.46, 3.05, 3.05], "Ni": [2.46, 2.81, 2.81, 3.08]}, "next_atom_beyond_those_A": 3.65, "Voronoi_volume_A3": 12.5}, "nearest_atom_to_that_site_now_A": 2.19, "over_the_lowest_form_eV": {"r²SCAN": 0.21}}, {"form": "C", "emptiest_Ni_site_before_it_was_emptied": {"height_A": -1.23, "neighbours_A": {"Al": [2.38, 2.44, 2.52, 2.52, 2.56, 2.56], "Ru": [2.44], "Ni": [2.5, 2.79, 2.79, 2.95]}, "next_atom_beyond_those_A": 3.17, "Voronoi_volume_A3": 12.4}, "nearest_atom_to_that_site_now_A": 2.19, "over_the_lowest_form_eV": {"r²SCAN": 0.22}}, {"form": "D", "emptiest_Ni_site_before_it_was_emptied": {"height_A": -1.13, "neighbours_A": {"Al": [2.4, 2.4, 2.41, 2.41, 2.45, 2.48], "Ru": [2.63, 2.63], "Ni": [2.84, 2.84, 2.95]}, "next_atom_beyond_those_A": 3.08, "Voronoi_volume_A3": 12.1}, "nearest_atom_to_that_site_now_A": 2.27, "over_the_lowest_form_eV": {"r²SCAN": 0.4}}, {"form": "E", "emptiest_Ni_site_before_it_was_emptied": {"height_A": -3.12, "neighbours_A": {"Al": [2.47, 2.47, 2.48, 2.49, 2.49, 2.49, 2.5, 2.52], "Ni": [2.79, 2.85, 2.85, 2.87, 2.88, 2.9]}, "next_atom_beyond_those_A": 3.87, "Voronoi_volume_A3": 11.8}, "nearest_atom_to_that_site_now_A": 2.36, "over_the_lowest_form_eV": {"r²SCAN": 0.52}}, {"form": "F", "emptiest_Ni_site_before_it_was_emptied": {"height_A": -3.11, "neighbours_A": {"Al": [2.47, 2.47, 2.48, 2.48, 2.5, 2.5, 2.51, 2.52], "Ni": [2.81, 2.85, 2.85, 2.87, 2.88, 2.9]}, "next_atom_beyond_those_A": 3.88, "Voronoi_volume_A3": 11.8}, "nearest_atom_to_that_site_now_A": 2.36, "over_the_lowest_form_eV": {"r²SCAN": 0.53}}, {"form": "G", "emptiest_Ni_site_before_it_was_emptied": {"height_A": -1.11, "neighbours_A": {"Al": [2.41, 2.41, 2.43, 2.45, 2.45, 2.57], "Ru": [2.63, 2.63, 2.87], "Ni": [2.69, 2.85, 2.85]}, "next_atom_beyond_those_A": 3.25, "Voronoi_volume_A3": 12.1}, "nearest_atom_to_that_site_now_A": 2.21, "over_the_lowest_form_eV": {"r²SCAN": 0.62}}, {"form": "H", "emptiest_Ni_site_before_it_was_emptied": {"height_A": -1.12, "neighbours_A": {"Al": [2.4, 2.49, 2.49, 2.55, 2.55, 2.58], "Ni": [2.46, 2.84, 2.84], "Ru": [2.55, 2.78, 2.78]}, "next_atom_beyond_those_A": 3.25, "Voronoi_volume_A3": 12.3}, "nearest_atom_to_that_site_now_A": 2.24, "over_the_lowest_form_eV": {"r²SCAN": 0.67}}, {"form": "I", "emptiest_Ni_site_before_it_was_emptied": {"height_A": -1.11, "neighbours_A": {"Al": [2.4, 2.48, 2.48, 2.52, 2.52, 2.6], "Ni": [2.5, 2.84, 2.84], "Ru": [2.6, 2.71, 2.71]}, "next_atom_beyond_those_A": 3.33, "Voronoi_volume_A3": 12.2}, "nearest_atom_to_that_site_now_A": 2.23, "over_the_lowest_form_eV": {"r²SCAN": 0.76}}, {"form": "J", "antisites": ["Al on Ni, 5.0 Å from the empty site", "Ni on Al, 2.6 Å from the empty site"], "element_of_the_empty_site": "Ni", "emptiest_Ni_site_before_it_was_emptied": {"height_A": -1.23, "neighbours_A": {"Al": [2.38, 2.44, 2.52, 2.52, 2.56, 2.56], "Ru": [2.44], "Ni": [2.5, 2.79, 2.79, 2.95]}, "next_atom_beyond_those_A": 3.17, "Voronoi_volume_A3": 12.4}, "nearest_atom_to_that_site_now_A": 2.16, "over_the_lowest_form_eV": {"r²SCAN": 1.32}}, {"form": "K", "antisites": ["Al on Ni, 4.1 Å from the empty site", "Ni on Al, 2.5 Å from the empty site"], "atoms_between_sites": ["Al"], "element_of_the_empty_site": "Ni", "emptiest_Ni_site_before_it_was_emptied": {"height_A": -1.31, "neighbours_A": {"Al": [2.36, 2.37, 2.53, 2.53, 2.55, 2.55], "Ru": [2.45], "Ni": [2.66, 2.69, 2.74, 2.74]}, "next_atom_beyond_those_A": 3.61, "Voronoi_volume_A3": 12.2}, "nearest_atom_to_that_site_now_A": 1.44, "host_atoms_well_off_their_sites": 1, "over_the_lowest_form_eV": {"r²SCAN": 1.57}}, {"form": "L", "antisites": ["Al on Ni, 4.1 Å from the empty site", "Ni on Al, 2.5 Å from the empty site"], "atoms_between_sites": ["Al"], "element_of_the_empty_site": "Ni", "emptiest_Ni_site_before_it_was_emptied": {"height_A": -1.11, "neighbours_A": {"Al": [2.4, 2.48, 2.48, 2.52, 2.52, 2.6], "Ni": [2.5, 2.84, 2.84], "Ru": [2.6, 2.71, 2.71]}, "next_atom_beyond_those_A": 3.33, "Voronoi_volume_A3": 12.2}, "nearest_atom_to_that_site_now_A": 1.69, "over_the_lowest_form_eV": {"r²SCAN": 1.83}}], "main_hops": [{"hop": 1, "between_forms": ["K", "D"], "atoms_that_move_A": [["Ni", 2.71], ["Al", 2.38], ["Al", 1.22]], "Ni_at_the_top": {"height_A": -1.09, "neighbours_A": {"Al": [2.42, 2.43, 2.63, 2.71, 2.91], "Ni": [2.5, 2.55, 2.56, 2.58], "Ru": [2.54, 2.67, 2.91]}, "next_atom_beyond_those_A": 3.5, "Voronoi_volume_A3": 12.5, "Bader_charge_e": -0.83}, "top": "Its higher end, as no barrier was found between the two.", "top_over_its_two_ends_eV": {"r²SCAN": [0.0, 1.17]}, "top_over_the_lowest_form_eV": {"r²SCAN": 1.57}}, {"hop": 2, "between_forms": ["K", "A"], "atoms_that_move_A": [["Ni", 2.28], ["Al", 2.27], ["Al", 2.03]], "Ni_at_the_top": {"height_A": -1.06, "neighbours_A": {"Al": [2.39, 2.52, 2.53, 2.68], "Ni": [2.45, 2.53, 2.59, 2.63], "Ru": [2.6, 2.61, 2.77]}, "next_atom_beyond_those_A": 3.2, "Voronoi_volume_A3": 12.6, "Bader_charge_e": -0.82}, "top_over_its_two_ends_eV": {"r²SCAN": [0.21, 1.78]}, "top_over_the_lowest_form_eV": {"r²SCAN": 1.78}}, {"hop": 3, "between_forms": ["C", "D"], "atoms_that_move_A": [["Ni", 3.1]], "Ni_at_the_top": {"height_A": -1.0, "neighbours_A": {"Al": [2.27, 2.31, 2.48], "Ru": [2.38, 2.68], "Ni": [2.8]}, "next_atom_beyond_those_A": 2.86, "Voronoi_volume_A3": 14.8}, "top_over_its_two_ends_eV": {"r²SCAN": [1.71, 1.53]}, "top_over_the_lowest_form_eV": {"r²SCAN": 1.93}}, {"hop": 4, "between_forms": ["D", "B"], "atoms_that_move_A": [["Ni", 3.18]], "Ni_at_the_top": {"height_A": -1.01, "neighbours_A": {"Al": [2.24, 2.31, 2.44], "Ru": [2.38]}, "next_atom_beyond_those_A": 2.69, "Voronoi_volume_A3": 14.8, "Bader_charge_e": -1.06}, "top_over_its_two_ends_eV": {"r²SCAN": [1.59, 1.78]}, "top_over_the_lowest_form_eV": {"r²SCAN": 1.99}}, {"hop": 5, "between_forms": ["L", "J"], "atoms_that_move_A": [["Ni", 2.6]], "Ni_at_the_top": {"height_A": -0.93, "neighbours_A": {"Al": [2.29, 2.34, 2.43, 2.68], "Ru": [2.49, 2.51, 2.88], "Ni": [2.53, 2.87]}, "next_atom_beyond_those_A": 3.19, "Voronoi_volume_A3": 13.3}, "top_over_its_two_ends_eV": {"r²SCAN": [0.37, 0.88]}, "top_over_the_lowest_form_eV": {"r²SCAN": 2.2}}, {"hop": 6, "between_forms": ["L", "I"], "atoms_that_move_A": [["Ni", 2.6], ["Al", 2.53], ["Al", 2.29]], "Ni_at_the_top": {"height_A": -1.12, "neighbours_A": {"Al": [2.4, 2.44, 2.64, 2.64, 3.04], "Ni": [2.41, 2.48, 2.53, 2.65], "Ru": [2.51, 2.79, 2.81]}, "next_atom_beyond_those_A": 3.53, "Voronoi_volume_A3": 12.4, "Bader_charge_e": -0.86}, "top_over_its_two_ends_eV": {"r²SCAN": [0.52, 1.59]}, "top_over_the_lowest_form_eV": {"r²SCAN": 2.35}}], "lowest_route_along_[001]": {"hops_in_a_repeat": 7, "repeat_A": {"[001]": 11.45, "[1-10]": 4.05}, "highest_hop": 6, "migration_barrier_eV": {"r²SCAN": 2.35, "PBEsol": 2.22, "RPBE": 2.05}}, "lowest_route_along_[1-10]": {"hops_in_a_repeat": 4, "repeat_A": {"[001]": 0.0, "[1-10]": 8.1}, "highest_hop": 2, "migration_barrier_eV": {"r²SCAN": 1.78, "PBEsol": 1.58, "RPBE": 1.47}}}], "result": {"in the perfect crystal": {"migration_barrier_eV": {"r²SCAN": 2.79, "PBEsol": 2.64, "RPBE": 2.38}}, "along [001]": {"migration_barrier_eV": {"r²SCAN": 2.35, "PBEsol": 2.22, "RPBE": 2.05}}, "along [1-10]": {"migration_barrier_eV": {"r²SCAN": 1.78, "PBEsol": 1.58, "RPBE": 1.47}}, "segregation_energy_eV_negative_if_bound": {"r²SCAN": -0.42, "PBEsol": -0.34, "RPBE": -0.35}, "easiest_top_over_the_lowest_state_in_the_perfect_crystal_eV": {"r²SCAN": 1.36, "PBEsol": 1.24, "RPBE": 1.12}, "easiest_direction_less_the_perfect_crystal_eV": {"r²SCAN": -1.01, "PBEsol": -1.06, "RPBE": -0.91}, "agreement": "The methods agree on the sign. In r²SCAN, PBEsol and RPBE the migration barrier is lower along the interface. They span 0.15 eV, or 14% of the largest.", "with_the_segregation_energy_counted": {"about": "That difference plus the segregation energy is the change in the activation energy of the flux that this defect carries, while it's dilute and in equilibrium with the perfect crystal. A strongly bound one soon fills its sites, and then gains less. Another defect may carry more.", "easiest_direction_less_the_perfect_crystal_eV": {"r²SCAN": -1.44, "PBEsol": -1.4, "RPBE": -1.26}, "agreement": "The methods agree on the sign. In r²SCAN, PBEsol and RPBE that flux has a lower activation energy along the interface. They span 0.18 eV, or 12% of the largest."}, "log10_rates": {"about": "The common logarithm of (kT/h) exp(−E/kT), per second, with that migration barrier as E. The prefactor is assumed, and entropies and correlation are left out, so it may be off by a few powers of ten. It's for a defect that is already there.", "at_100_C": {"easiest direction": {"r²SCAN": -11.2, "PBEsol": -8.4, "RPBE": -7.0, "spread": 4.2}, "perfect crystal": {"r²SCAN": -24.8, "PBEsol": -22.8, "RPBE": -19.3, "spread": 5.5}}, "at_400_C": {"easiest direction": {"r²SCAN": -0.2, "PBEsol": 1.3, "RPBE": 2.1, "spread": 2.3}, "perfect crystal": {"r²SCAN": -7.7, "PBEsol": -6.6, "RPBE": -4.7, "spread": 3.0}}}}, "structures": {"of": "the Ni vacancy, at the interface, relaxed in r²SCAN", "cell_A": [[0.0, 8.0993, 0.0], [-11.4542, -4.0497, 0.0], [-1.27, 0.0, 22.9982]], "interface_at_z_A": 11.5, "symbols": "Al Al Al Al Al Al Al Al Ru Ru Ru Ru Ru Ru Ru Ru Ru Ru Ru Ru Ru Ru Ru Ni Ni Ni Ni Ni Ni Ni Ni Al Al Al Al Al Al Al Al Al Al Al Al Al Al Al Al Al Al Al Al Al Al Al Al Al Al Al Al Al Al Al Al Al Al Al Al Al Al Al Al Al Al Al Al Al Al Al Al Ru Ru Ru Ru Ru Ru Ru Ru Ru Ru Ru Ru Ru Ru Ru Ru Ru Ru Ru Ru Ru Ru Ru Ru Ru Ru Ru Ru Ru Ru Ru Ru Ru Ru Ru Ru Ru Ru Ru Ru Ru Ru Ru Ru Ru Ni Ni Ni Ni Ni Ni Ni Ni Ni Ni Ni Ni Ni Ni Ni Ni Ni Ni Ni Ni Ni Ni Ni Ni Ni Ni Ni Ni Ni Ni Ni Ni Ni Ni Ni Ni Ni Ni Ni Ni Ni Ni Ni Ni Ni Ni Ni", "lowest_form_A": [[2.85, -2.01, 21.18], [2.85, -6.09, 21.18], [5.68, -2.18, 21.18], [5.68, 2.18, 21.18], [8.58, -1.8, 21.19], [8.58, 1.8, 21.19], [0.02, -6.21, 21.17], [0.02, -1.89, 21.17], [-0.58, 0.0, 19.01], [8.52, -2.78, 18.96], [1.63, -6.74, 18.97], [-0.68, -5.37, 18.95], [8.53, 0.0, 19.09], [3.96, -5.38, 18.97], [1.66, -4.05, 18.96], [-0.68, -2.73, 18.95], [8.52, 2.78, 18.96], [6.16, -4.05, 19.04], [3.96, -2.72, 18.97], [1.63, -1.36, 18.97], [6.27, -1.28, 18.96], [3.89, 0.0, 18.99], [6.27, 1.28, 18.96], [1.39, -4.05, 21.4], [1.53, 0.0, 21.22], [4.17, -4.05, 21.22], [4.36, 0.0, 21.38], [7.34, -4.05, 21.25], [6.9, 0.0, 21.21], [9.78, -4.05, 21.24], [10.26, 0.0, 21.19], [4.14, 0.0, 0.27], [4.12, -4.05, 0.28], [7.0, 0.0, 0.32], [7.01, -4.05, 0.22], [9.85, 0.0, 0.22], [9.85, -4.05, 0.31], [1.24, -4.05, 0.31], [1.23, 0.0, 0.21], [4.12, -6.07, 2.28], [4.12, -2.02, 2.28], [6.99, 2.03, 2.28], [6.99, -2.02, 2.28], [9.85, 2.02, 2.27], [9.85, -2.02, 2.27], [1.25, -2.02, 2.28], [1.25, -6.08, 2.28], [4.13, -4.05, 4.31], [4.12, 0.0, 4.32], [6.98, -4.05, 4.31], [6.99, 0.0, 4.33], [9.85, -4.05, 4.31], [9.84, 0.0, 4.32], [1.27, 0.0, 4.31], [1.25, -4.05, 4.31], [4.12, -2.02, 6.34], [4.12, -6.08, 6.34], [6.99, -2.02, 6.35], [6.99, 2.03, 6.35], [9.85, -2.02, 6.35], [9.85, 2.02, 6.35], [1.26, -6.08, 6.34], [1.26, -2.02, 6.34], [4.17, 0.0, 8.41], [4.09, -4.05, 8.37], [6.93, 0.0, 8.42], [7.03, -4.05, 8.4], [9.86, 0.0, 8.39], [9.85, -4.05, 8.3], [1.26, -4.05, 8.3], [1.24, 0.0, 8.38], [4.15, -6.04, 10.42], [4.15, -2.06, 10.43], [6.95, 2.11, 10.43], [6.95, -2.1, 10.43], [9.84, 1.83, 10.42], [9.85, -1.82, 10.42], [1.28, -1.85, 10.42], [1.28, -6.24, 10.42], [0.96, 0.0, 12.55], [10.09, -2.76, 12.65], [3.17, 1.32, 12.62], [0.88, -5.32, 12.64], [10.06, 0.01, 12.55], [5.5, -5.41, 12.61], [3.27, -4.04, 12.61], [0.88, -2.77, 12.64], [10.09, 2.77, 12.65], [7.72, -4.04, 12.61], [5.5, -2.68, 12.61], [3.17, -1.31, 12.62], [7.83, -1.33, 12.63], [5.49, 0.01, 12.59], [7.82, 1.34, 12.63], [-0.61, 0.0, 14.78], [8.53, -2.71, 14.72], [1.65, -6.74, 14.74], [-0.64, -5.4, 14.72], [8.53, 0.0, 14.77], [3.95, -5.4, 14.73], [1.69, -4.05, 14.73], [-0.64, -2.69, 14.72], [8.53, 2.71, 14.72], [6.22, -4.05, 14.75], [3.95, -2.69, 14.74], [1.65, -1.35, 14.74], [6.25, -1.33, 14.71], [3.96, 0.0, 14.69], [6.25, 1.34, 14.71], [0.92, 0.0, 16.85], [10.07, -2.7, 16.88], [3.19, 1.35, 16.86], [0.9, -5.39, 16.87], [10.06, 0.0, 16.82], [5.49, -5.41, 16.86], [3.2, -4.05, 16.88], [0.9, -2.71, 16.88], [10.06, 2.71, 16.88], [7.75, -4.05, 16.84], [5.49, -2.69, 16.86], [3.19, -1.34, 16.86], [7.78, -1.35, 16.88], [5.46, 0.0, 16.88], [7.78, 1.35, 16.88], [2.68, -2.0, 0.24], [2.68, -6.1, 0.24], [5.56, -2.04, 0.24], [5.56, -6.05, 0.24], [8.42, -2.01, 0.21], [8.42, 2.02, 0.21], [11.28, -2.01, 0.21], [11.28, 2.02, 0.21], [2.68, 0.0, 2.26], [2.69, -4.05, 2.3], [5.56, 0.0, 2.31], [5.57, -4.05, 2.26], [8.43, 0.0, 2.3], [8.41, -4.05, 2.29], [11.26, 0.0, 2.29], [11.29, -4.05, 2.29], [2.69, -6.07, 4.31], [2.69, -2.03, 4.31], [5.56, 2.03, 4.32], [5.56, -2.02, 4.32], [8.42, 2.03, 4.31], [8.42, -2.02, 4.31], [-0.18, -2.02, 4.31], [-0.18, -6.07, 4.31], [2.69, -4.05, 6.32], [2.7, 0.0, 6.36], [5.56, -4.05, 6.36], [5.56, 0.0, 6.38], [8.41, -4.05, 6.33], [8.41, 0.0, 6.37], [-0.17, 0.0, 6.33], [-0.18, -4.05, 6.33], [2.7, -1.99, 8.39], [2.7, -6.11, 8.39], [5.56, -2.08, 8.36], [5.56, 2.08, 8.36], [8.4, -1.99, 8.41], [8.4, 1.99, 8.41], [-0.18, -6.07, 8.4], [-0.17, -2.03, 8.4], [2.79, 0.0, 10.38], [2.56, -4.05, 10.28], [5.51, -4.05, 10.36], [8.26, 0.0, 10.41], [8.62, -4.04, 10.34], [0.06, -4.05, 10.39], [-0.36, 0.0, 10.38]], "top_of_the_easiest_route_A": [[2.85, -2.01, 21.18], [2.85, -6.09, 21.18], [5.68, -2.18, 21.18], [5.68, 2.18, 21.18], [8.58, -1.8, 21.19], [8.58, 1.8, 21.19], [0.02, -6.21, 21.17], [0.02, -1.89, 21.17], [-0.58, 0.0, 19.01], [8.52, -2.78, 18.96], [1.63, -6.74, 18.97], [-0.68, -5.37, 18.95], [8.53, 0.0, 19.09], [3.96, -5.38, 18.97], [1.66, -4.05, 18.96], [-0.68, -2.73, 18.95], [8.52, 2.78, 18.96], [6.16, -4.05, 19.04], [3.96, -2.72, 18.97], [1.63, -1.36, 18.97], [6.27, -1.28, 18.96], [3.89, 0.0, 18.99], [6.27, 1.28, 18.96], [1.39, -4.05, 21.4], [1.53, 0.0, 21.22], [4.17, -4.05, 21.22], [4.36, 0.0, 21.38], [7.34, -4.05, 21.25], [6.9, 0.0, 21.21], [9.78, -4.05, 21.24], [10.26, 0.0, 21.19], [4.14, -0.01, 0.26], [4.13, -4.06, 0.28], [7.01, -0.02, 0.32], [7.02, -4.06, 0.22], [9.86, -0.01, 0.22], [9.85, -4.07, 0.3], [1.25, -4.06, 0.3], [1.24, -0.01, 0.2], [4.14, -6.1, 2.28], [4.14, -2.05, 2.28], [7.01, 2.0, 2.27], [7.01, -2.06, 2.28], [9.87, 1.99, 2.26], [9.87, -2.05, 2.27], [1.27, -2.05, 2.27], [1.27, -6.11, 2.27], [4.15, -4.09, 4.3], [4.13, -0.04, 4.3], [7.0, -4.09, 4.3], [7.02, -0.04, 4.3], [9.89, -4.09, 4.29], [9.88, -0.04, 4.3], [1.29, -0.04, 4.3], [1.28, -4.09, 4.32], [4.16, -2.08, 6.34], [4.13, -6.13, 6.33], [7.02, -2.09, 6.34], [7.03, 1.97, 6.3], [9.87, -2.08, 6.37], [9.89, 1.96, 6.34], [1.29, -6.13, 6.36], [1.29, -2.08, 6.35], [4.18, -0.09, 8.32], [4.16, -4.07, 8.48], [7.03, -0.05, 8.27], [7.09, -4.17, 8.25], [9.87, -0.09, 8.39], [9.89, -4.12, 8.29], [1.28, -4.12, 8.3], [1.29, -0.08, 8.4], [4.24, -5.98, 10.44], [6.5, -3.21, 10.55], [6.93, 2.1, 10.4], [5.72, -0.72, 10.5], [9.87, 1.72, 10.44], [9.79, -1.9, 10.41], [1.46, -1.94, 10.41], [1.31, -6.42, 10.45], [0.94, -0.01, 12.55], [10.08, -2.77, 12.64], [3.17, 1.34, 12.62], [0.88, -5.33, 12.62], [10.03, -0.02, 12.52], [5.51, -5.37, 12.59], [3.27, -4.01, 12.6], [0.86, -2.78, 12.62], [10.06, 2.77, 12.64], [7.75, -4.05, 12.66], [5.45, -2.62, 12.66], [3.18, -1.34, 12.6], [7.77, -1.36, 12.55], [5.46, 0.1, 12.71], [7.81, 1.34, 12.63], [-0.61, -0.0, 14.77], [8.52, -2.69, 14.72], [1.64, -6.74, 14.72], [-0.65, -5.4, 14.71], [8.51, -0.01, 14.74], [3.95, -5.38, 14.73], [1.68, -4.05, 14.72], [-0.65, -2.7, 14.71], [8.52, 2.7, 14.74], [6.22, -4.02, 14.75], [3.94, -2.69, 14.79], [1.64, -1.36, 14.72], [6.24, -1.32, 14.74], [3.92, 0.01, 14.74], [6.25, 1.39, 14.76], [0.92, 0.0, 16.84], [10.06, -2.7, 16.88], [3.18, 1.36, 16.86], [0.89, -5.39, 16.87], [10.05, 0.0, 16.81], [5.48, -5.39, 16.87], [3.19, -4.05, 16.88], [0.89, -2.71, 16.87], [10.07, 2.71, 16.88], [7.74, -4.04, 16.84], [5.49, -2.68, 16.87], [3.17, -1.34, 16.88], [7.78, -1.35, 16.87], [5.46, 0.01, 16.89], [7.79, 1.35, 16.88], [2.69, -2.01, 0.23], [2.69, -6.11, 0.24], [5.57, -2.06, 0.24], [5.57, -6.07, 0.24], [8.43, -2.03, 0.21], [8.43, 2.0, 0.21], [11.28, -2.02, 0.21], [11.29, 2.0, 0.2], [2.69, -0.03, 2.25], [2.7, -4.08, 2.29], [5.57, -0.03, 2.29], [5.58, -4.08, 2.26], [8.45, -0.03, 2.29], [8.43, -4.08, 2.28], [11.29, -0.03, 2.29], [11.31, -4.08, 2.27], [2.7, -6.12, 4.31], [2.71, -2.07, 4.3], [5.57, 1.98, 4.3], [5.57, -2.06, 4.32], [8.46, 1.99, 4.29], [8.45, -2.07, 4.31], [-0.14, -2.07, 4.31], [-0.14, -6.12, 4.31], [2.74, -4.11, 6.36], [2.7, -0.05, 6.34], [5.55, -4.12, 6.35], [5.58, -0.05, 6.32], [8.48, -4.11, 6.27], [8.47, -0.05, 6.3], [-0.13, -0.05, 6.32], [-0.16, -4.11, 6.33], [2.74, -2.06, 8.34], [2.77, -6.16, 8.42], [5.66, -2.12, 8.41], [5.57, 1.97, 8.3], [8.38, -2.1, 8.44], [8.45, 1.92, 8.39], [-0.15, -6.16, 8.42], [-0.14, -2.11, 8.42], [3.02, -0.08, 10.38], [2.45, -4.29, 10.34], [4.09, -2.47, 10.44], [8.2, -0.06, 10.36], [8.65, -4.2, 10.32], [0.03, -4.14, 10.36], [-0.35, -0.1, 10.37]]}, "notes_on_the_results": {"doubts": ["For the Ni vacancy, at the interface: in this narrow cell it can travel through its periodic image, by a closed row of displaced atoms or by leaving a part of itself behind, which is no lone defect's route. Such forms, and the hops whose proposed paths do so, were set aside. ", "For the Ni vacancy, at the interface: its highest hop along [001] moves 3 atoms at once, by 7.4 Å in all, in a cell only 8.1 Å wide, so its barrier may depend on that width.", "For the Ni vacancy, at the interface: its highest hop along [1-10] moves 3 atoms at once, by 6.6 Å in all, in a cell only 8.1 Å wide, so its barrier may depend on that width."]}, "run_times": ["search for forms and paths on the learned potential PET-MAD, 3 runs (171 atoms): 660 to 6,625 s each on 16 vCPUs (AMD EPYC, Intel Xeon).", "r²SCAN relaxations of forms, paths and saddles in the DFT code, 49 runs (127 to 171 atoms): 268 to 15,820 s each on 8 vCPUs (AMD EPYC, AMD EPYC 9755, Intel Xeon).", "search for forms and paths on the learned potential PET-MAD, 12 runs (127 to 171 atoms): 3 to 1,926 s each on 8 vCPUs (AMD EPYC, Intel Xeon).", "r²SCAN single point, with a search for lower electronic states, in the DFT code, 10 runs (171 atoms): 1,180 to 3,018 s each on 16 vCPUs (AMD EPYC, AMD EPYC 9755, Intel Xeon).", "r²SCAN single point, with a search for lower electronic states, in the DFT code, 7 runs (171 atoms): 63 to 73 s each on one H100.", "PBEsol stresses of the perfect crystal, for its lattice, in the DFT code (2 atoms): 5 s on 16 vCPUs (AMD EPYC).", "PBEsol single point, with a search for lower electronic states, in the DFT code, 3 runs (171 atoms): 28 to 34 s each on one H100.", "RPBE stresses of the perfect crystal, for its lattice, in the DFT code (2 atoms): 7 s on 16 vCPUs (AMD EPYC).", "RPBE single point, with a search for lower electronic states, in the DFT code, 5 runs (128 to 172 atoms): 18 to 40 s each on one H100.", "r²SCAN single point, with a search for lower electronic states, in the DFT code, 11 runs (127 to 172 atoms): 30 to 59 s each on one H200.", "PBEsol single point, with a search for lower electronic states, in the DFT code, 4 runs (127 to 172 atoms): 19 to 36 s each on one H200.", "RPBE single point, with a search for lower electronic states, in the DFT code, 2 runs (127 atoms): 18 to 21 s each on one H200."]}